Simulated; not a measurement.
{"material": "Pm-3m SmRh(110) on Ama2 Sr₂SnS₄(010)", "family": "metals on semiconductors and insulators", "design": {"substrate": "Sr2SnS4", "film": "SmRh", "fit": 1}, "method": "One abrupt interface between two stoichiometric slabs in vacuum, at 0 K, with the film strained to the substrate. Indices are on the axes of each space group's standard setting. Each crystal was relaxed beforehand in r²SCAN+rVV10 in VASP. The learned potential PET-MAD ranked its faces and endings, and with D3 chose the arrangement, and but for magnetic metals and some other magnets set the film's thinning and inner displacements and each slab's far face, which DFT holds as they are. r²SCAN+rVV10 in our DFT code (PAW, 480 eV, dipole correction) relaxed up to 6 Å on each side of the interface, and the same atoms of each slab alone, for up to three pairs of endings. The values are those of the pair with the highest work of separation less the cost of its two cuts, which is the potential's less what the bare slabs gain in DFT. Band edges are those of the unstrained bulk crystals in HSE06, plus any spin–orbit shift from r²SCAN in VASP, lined up by the atoms' potentials in each slab's middle, and followed to the interface along any field there.", "check_against_measurements": {"summary": "The barriers were compared with published measurements on 249 pairs, whatever face was measured and with a pair's two barriers related by its measured gap, and were 0.45 eV off for electrons and 0.53 for holes (root mean square), with the largest misses on wide gaps. Their differences between two substrates under one metal beat predicting none, though for electrons only narrowly without the gaps of over 5 eV, but those between two metals on one substrate didn't: they were 0.44 eV off against 0.38, though 70% of those measured at 0.2 eV or more had the right sign. The works were compared with those of 62 pairs, mostly from liquid drops on ceramics or glass and then raised by 28% (the median by which the solid metals' calculated surface energies exceed their liquids' measured surface tensions), and were 0.76 J/m² too high on average, most of all on nitrides, SiC and diamond, and their differences were worse than predicting none (1.04 against 0.54 J/m²). The dipole is unchecked. Where two metals' barriers were calculated to differ by 0.65 eV or more, the measured difference was typically a third of that, so a ranking of metals is the calculation's, and may not hold in real contacts. The 25 electron barriers that were calculated at 0.6 eV or less, with 1.5 eV or more for holes, were 0.5 eV too low on average. About a fifth of the library was added after this comparison: most of its magnets, ordered alloys and semimetals, every crystal of over 24 atoms, and those with Pr, Nd or a noble gas. Eleven electron barriers with those metals, seven of them Cr's, were then 0.77 eV off, or 0.43 without Cr on BN, which was 2.2 eV too low. Three more were stopped unfinished.", "properties": {"electron barrier": {"bar": "missed, with an error in a change of substrate of 0.63 eV, against a bar of 0.40 and 1.31 for predicting no change", "least_change_taken_as_resolved": "0.65 eV"}, "hole barrier": {"bar": "missed, with an error in a change of substrate of 0.80 eV, against a bar of 0.40 and 1.71 for predicting no change", "least_change_taken_as_resolved": "0.8 eV"}}, "failed": {"a barrier's change between two metals on one substrate": "an error of 0.44 eV, against a bar of 0.40 and 0.38 for predicting no change", "work of separation": "an error in a change of 1.04 J/m², against a bar of 0.45 and 0.54 for predicting no change"}}, "warnings": ["The 4f electrons of Sm are held in the core, as for a trivalent atom, by pslibrary's PAW files with an added f projector that was set by agreement with VASP.", "Nothing tests how far the two crystals would react in time, or whether this interface could be grown. Other faces, endings or oxygen contents can give very different values."], "caution": "Some of these results are doubtful; see the notes after them.", "substrate": {"formula": "Sr2SnS4", "space_group": "Ama2", "lattice_lengths_A": [9.994, 10.327, 7.275], "face": "(010)", "cells_in_the_ending": 1, "outer_planes_before_relaxing": "Sr, S₂ at 0.7 Å, Sr at 2.0 Å, SnS₂ at 2.3 Å (the cut goes through a plane of Sr₂, and leaves it partly filled, with Sr)", "on_the_relaxed_bare_face": "each element's outermost atom lies at a depth of 0.0 Å for Sr, 0.0 Å for S and 1.7 Å for Sn", "hse06_gap_eV": 3.59, "r2scan_rvv10_gap_without_spin_orbit_coupling_eV": 3.03, "spin_orbit_coupling_included": true, "bare_ionisation_energy_eV": 5.41, "bare_electron_affinity_eV": 1.82}, "film": {"formula": "SmRh", "space_group": "Pm-3m", "lattice_lengths_A": [3.468, 3.468, 3.468], "face": "(110)", "cells_in_the_ending": 1, "outer_planes_before_relaxing": "SmRh, SmRh at 2.5 Å", "on_the_relaxed_bare_face": "each element's outermost atom lies at a depth of 0.0 Å for Sm and 0.3 Å for Rh", "note": "The lattice lengths are the unstrained crystal's, and the bare levels the strained film's.", "bare_work_function_eV": 3.36}, "fit": "4 cells of SmRh(110) on 1 of Sr₂SnS₄(010), with [001] along [001], in 72.7 Å² and 96 atoms; the film is strained by +4.9% and +1.9% in the plane and −3.3% along its normal", "values": {"electron_barrier_eV": 0.32, "hole_barrier_eV": 3.26, "work_of_separation_J_per_m2": 2.15, "shortest_distance_across_A": 2.29, "interface_dipole_eV": 1.21}, "standard_errors": {}, "definitions": {"electron_barrier_eV": "The substrate's conduction edge less the Fermi level.", "hole_barrier_eV": "The Fermi level less the substrate's valence edge.", "work_of_separation_J_per_m2": "The energy to part the interface into two relaxed slabs, with the film still strained.", "shortest_distance_across_A": "The shortest distance between an atom of the substrate and one of the film.", "interface_dipole_eV": "How far joining raises the film's levels against the substrate's, from where a common vacuum level puts them."}, "search": ["the learned potential PET-MAD, with D3's dispersion, relaxed 32 placings, and has a work of separation of 2.25 J/m² for this one", "Sr₂SnS₄ ends, before relaxing and in one cell of its face, in Sr, S₂ at 0.7 Å, Sr at 2.0 Å, SnS₂ at 2.3 Å (the cut goes through a plane of Sr₂, and leaves it partly filled, with Sr)", "SmRh ends, before relaxing and in one cell of its face, in SmRh, SmRh at 2.5 Å", "the potential has no spin, and was given Y in place of Sm"], "other_endings": [], "bonding": "shortest distance across 2.29 Å (Rh–S, the film's atom first); contacts within 1.17 times their covalent radii and 0.7 Å of both atoms' shortest: Rh–S 5.5 per nm² at 2.29–2.49 Å, Sm–S 13.8 per nm² at 2.77–3.19 Å, Sm–Sr 2.8 per nm² at 3.37–3.53 Å", "structure": {"cell_A": [[7.275, 0.0, 0.0], [0.0, 9.994, 0.0], [0.0, 0.0, 43.2]], "symbols": "Sr S S Sr Sn S S S S Sn Sr S S Sr Sr S S Sr Sn S S S S Sn Sr S S Sr Sr S S Sr Sn S S S S Sn Sr S S Sr Sr S S Sr Sn S S S S Sn Sr S S Sr Sm Rh Sm Rh Sm Rh Sm Rh Sm Rh Sm Rh Sm Rh Sm Rh Sm Rh Sm Rh Sm Rh Sm Rh Sm Rh Sm Rh Sm Rh Sm Rh Sm Rh Sm Rh Sm Rh Sm Rh", "substrate_atoms": 56, "positions_from_the_learned_potential_A": [[0.21, 0.11, 6.53], [5.87, 2.49, 6.65], [1.17, 7.4, 6.58], [3.7, 7.24, 8.06], [4.1, 2.5, 8.22], [2.45, 0.71, 8.25], [2.7, 4.45, 8.28], [5.86, 9.2, 8.69], [5.97, 5.47, 8.99], [0.11, 7.33, 8.75], [0.35, 2.99, 9.17], [5.09, 2.35, 10.43], [1.84, 7.45, 10.43], [3.58, 9.96, 11.09], [3.78, 4.91, 11.18], [1.9, 2.5, 11.74], [4.98, 7.5, 11.83], [0.28, 7.5, 13.08], [0.2, 2.5, 13.42], [6.07, 0.55, 13.45], [6.07, 4.45, 13.45], [2.44, 9.45, 13.94], [2.44, 5.55, 13.94], [3.83, 7.5, 13.97], [3.92, 2.5, 14.31], [1.34, 2.5, 15.55], [5.54, 7.5, 15.64], [7.27, 0.0, 16.27], [7.27, 5.0, 16.27], [5.54, 2.5, 16.91], [1.34, 7.5, 17.0], [3.92, 7.5, 18.24], [3.83, 2.5, 18.58], [2.44, 0.55, 18.61], [2.44, 4.45, 18.61], [6.07, 9.45, 19.1], [6.07, 5.55, 19.1], [0.2, 7.5, 19.13], [0.28, 2.5, 19.47], [4.98, 2.5, 20.72], [1.9, 7.5, 20.8], [3.81, 9.91, 21.26], [3.54, 5.0, 21.44], [1.37, 1.78, 22.2], [5.17, 7.27, 22.41], [0.15, 9.1, 22.68], [6.58, 2.89, 23.55], [5.44, 0.72, 23.97], [4.47, 3.56, 25.88], [0.7, 8.45, 25.75], [2.14, 5.63, 24.08], [3.05, 7.92, 23.91], [2.75, 1.64, 24.77], [0.56, 3.19, 25.87], [4.34, 8.09, 26.03], [6.43, 6.1, 24.81], [2.48, 9.71, 36.67], [4.29, 7.21, 36.42], [2.48, 7.21, 34.36], [4.29, 9.71, 34.46], [2.47, 9.71, 32.1], [4.29, 7.21, 32.1], [2.44, 7.11, 29.87], [4.29, 9.72, 29.83], [2.45, 9.5, 27.62], [4.32, 6.73, 27.88], [2.48, 4.72, 36.67], [4.29, 2.21, 36.42], [2.48, 2.22, 34.36], [4.29, 4.71, 34.46], [2.47, 4.71, 32.1], [4.29, 2.22, 32.1], [2.48, 2.27, 29.79], [4.26, 4.69, 29.88], [2.43, 4.93, 27.0], [4.24, 1.94, 27.72], [6.11, 9.71, 36.67], [0.66, 7.21, 36.42], [6.11, 7.21, 34.36], [0.65, 9.71, 34.46], [6.11, 9.71, 32.1], [0.65, 7.21, 32.1], [6.13, 7.32, 29.8], [0.66, 9.71, 29.83], [6.07, 0.02, 26.92], [0.59, 6.93, 27.71], [6.11, 4.72, 36.67], [0.66, 2.21, 36.42], [6.11, 2.22, 34.36], [0.65, 4.71, 34.46], [6.11, 4.71, 32.1], [0.65, 2.22, 32.1], [6.09, 2.07, 29.87], [0.7, 4.72, 29.85], [6.14, 4.5, 27.77], [0.7, 1.82, 27.77]], "relaxed_positions_A": [[0.21, 0.11, 6.53], [5.87, 2.49, 6.65], [1.17, 7.4, 6.58], [3.7, 7.24, 8.06], [4.1, 2.5, 8.22], [2.45, 0.71, 8.25], [2.7, 4.45, 8.28], [5.86, 9.2, 8.69], [5.97, 5.47, 8.99], [0.11, 7.33, 8.75], [0.35, 2.99, 9.17], [5.09, 2.35, 10.43], [1.84, 7.45, 10.43], [3.58, 9.96, 11.09], [3.78, 4.91, 11.18], [1.9, 2.5, 11.74], [4.98, 7.5, 11.83], [0.28, 7.5, 13.08], [0.2, 2.5, 13.42], [6.07, 0.55, 13.45], [6.07, 4.45, 13.45], [2.44, 9.45, 13.94], [2.44, 5.55, 13.94], [3.83, 7.5, 13.97], [3.92, 2.5, 14.31], [1.34, 2.5, 15.55], [5.54, 7.5, 15.64], [7.27, 0.0, 16.27], [7.27, 5.0, 16.27], [5.54, 2.5, 16.91], [1.34, 7.5, 17.0], [3.92, 7.5, 18.24], [3.83, 2.5, 18.58], [2.44, 0.55, 18.61], [2.44, 4.45, 18.61], [6.07, 9.45, 19.1], [6.07, 5.55, 19.1], [0.2, 7.5, 19.13], [0.28, 2.5, 19.47], [4.98, 2.5, 20.72], [1.9, 7.5, 20.8], [3.79, 9.91, 21.33], [3.5, 4.96, 21.51], [1.37, 1.78, 22.19], [5.16, 7.25, 22.37], [0.16, 9.08, 22.74], [6.54, 2.88, 23.59], [5.41, 0.69, 23.92], [4.48, 3.5, 25.83], [0.72, 8.39, 25.7], [2.11, 5.61, 24.04], [3.04, 7.89, 23.94], [2.73, 1.58, 24.8], [0.56, 3.16, 25.85], [4.37, 8.03, 26.01], [6.38, 6.08, 24.82], [2.49, 9.9, 36.86], [4.31, 7.39, 36.61], [2.49, 7.4, 34.55], [4.31, 9.89, 34.65], [2.49, 9.9, 32.29], [4.31, 7.4, 32.29], [2.46, 7.22, 29.97], [4.25, 9.83, 29.92], [2.46, 9.55, 27.67], [4.36, 6.74, 27.91], [2.49, 4.9, 36.86], [4.31, 2.39, 36.61], [2.49, 2.4, 34.55], [4.31, 4.9, 34.65], [2.49, 4.9, 32.29], [4.31, 2.4, 32.29], [2.49, 2.45, 29.87], [4.33, 4.79, 30.02], [2.44, 4.96, 27.0], [4.23, 1.94, 27.72], [6.13, 9.9, 36.86], [0.67, 7.39, 36.61], [6.13, 7.4, 34.55], [0.67, 9.89, 34.65], [6.12, 9.9, 32.29], [0.67, 7.4, 32.29], [6.13, 7.48, 29.88], [0.73, 9.82, 29.95], [6.08, 0.03, 26.97], [0.56, 6.93, 27.72], [6.13, 4.9, 36.86], [0.67, 2.39, 36.61], [6.13, 2.4, 34.55], [0.67, 4.9, 34.65], [6.12, 4.9, 32.29], [0.67, 2.4, 32.29], [6.11, 2.17, 29.97], [0.67, 4.84, 29.97], [6.14, 4.55, 27.81], [0.74, 1.83, 27.78]], "largest_force_eV_per_A": 0.016}, "notes_on_the_results": {"known_limit": "Against measurements of liquid metals on crystals with a gap, this method's works of separation did worse than predicting no change. They are those of ideal, clean faces, and can be many times the measured ones, above all on diamond, SiC and nitrides. Where our DFT code holds a lanthanide's 4f shell in the core, it uses pslibrary's PAW files with an added f projector. That projector was set by agreement with VASP, so a repeat in VASP isn't wholly independent. ", "warnings": ["Sr₂SnS₄'s bare levels, and so the dipole, are those of its partly filled plane, and may be far from a real surface's. So may the line-up, where the crystals hardly bond.", "The joined cell has rearranged, moving an atom of S in Sr₂SnS₄ by 2.8 Å, and another search could end elsewhere."]}, "run_times": ["structure search with the learned potential PET-MAD and D3 (96 atoms): 218 s on 16 vCPUs (AMD EPYC).", "r²SCAN+rVV10 potentials and edges of a bulk crystal in our DFT code (14 atoms): 10 s on 16 vCPUs (AMD EPYC).", "HSE06 band edges of a bulk crystal in our DFT code (14 atoms): 14 s on 16 vCPUs (AMD EPYC).", "r²SCAN+rVV10 relaxation of a slab in our DFT code, 3 runs (40 to 96 atoms): 41 to 282 s each on 16 vCPUs (AMD EPYC, Intel Xeon).", "r²SCAN+rVV10 single point of a slab in our DFT code, 3 runs (40 to 96 atoms): 64 to 488 s each on 16 vCPUs (AMD EPYC, Intel Xeon)."]}